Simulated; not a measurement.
{"material": "amorphous Al₄₁Si₄₁Ta₁₈ oxynitride with 38% N", "family": "silicate, aluminate and oxynitride glasses", "design": {"Al": 41, "Mg": 0, "Sr": 0, "La": 0, "Y": 0, "Sc": 0, "Ta": 18, "Ti": 0, "nitrogen": 38}, "nominal_atomic_percent": {"Al": 15.87, "Si": 15.87, "Ta": 6.97, "O": 38.01, "N": 23.29}, "method": "One small cell of this glass, which a learned potential quenched from the melt. r²SCAN in the DFT code relaxed the atoms without spin, in a cell whose volume the potential had set, and HSE06 was run on the result. A gap lies between a cell's highest filled and lowest empty levels at Γ, so tail and defect states count. The formation energy is from the elements' crystals and O₂ and N₂ molecules, with no correction. The quench is many orders of magnitude faster than any real melt's, and the glass has no hydrogen or pores, so a deposited film may be denser or lighter. This composition may crystallise, unmix or lose nitrogen when it is really melted.", "check_against_measurements": "None of these values has been checked against measurements.", "atoms_in_the_cell": {"Al": 13, "N": 18, "O": 31, "Si": 13, "Ta": 5}, "shows_crystalline_order": false, "formation_energy_ev_per_atom": -2.249, "r2scan_gap_ev": 3.135, "hse06_gap_ev": 4.088, "relaxation": {"converged": true, "steps": 12, "energy_change_ev": -0.254, "largest_force_left_ev_per_angstrom": 0.06}, "structure_from_the_learned_potential": {"cubic_cell_side_angstrom": 10.007, "positions_angstrom": {"Al": [[7.527, 7.052, 2.621], [3.618, 2.065, 8.574], [1.085, 2.794, 6.933], [2.958, 5.101, 0.998], [2.061, 9.38, 7.872], [5.651, 5.963, 7.693], [2.679, 8.026, 2.308], [4.822, 9.055, 8.989], [5.243, 6.18, 1.852], [2.129, 7.59, 5.646], [9.412, 5.268, 6.13], [9.274, 0.816, 7.997], [8.457, 2.354, 5.208]], "N": [[6.007, 0.971, 3.061], [1.854, 3.972, 1.898], [5.95, 6.858, 3.385], [0.102, 7.019, 5.654], [5.656, 10.005, 0.361], [9.623, 9.44, 4.172], [9.875, 1.509, 6.189], [1.921, 7.547, 7.544], [0.478, 9.557, 8.77], [5.318, 2.44, 9.063], [9.328, 7.423, 9.636], [8.411, 9.083, 7.199], [6.558, 4.922, 8.921], [8.073, 4.126, 5.562], [8.451, 2.162, 3.249], [6.113, 8.848, 5.366], [9.335, 4.406, 0.267], [1.279, 1.298, 3.823]], "O": [[0.399, 2.297, 8.502], [8.767, 6.01, 7.649], [1.424, 8.529, 1.207], [9.069, 9.574, 1.275], [3.425, 0.26, 8.482], [7.923, 1.322, 8.998], [1.678, 7.759, 3.811], [0.83, 4.357, 6.375], [4.024, 9.131, 2.445], [7.106, 1.301, 5.525], [3.493, 6.492, 1.981], [3.793, 7.743, 9.449], [2.626, 3.186, 9.448], [0.775, 1.675, 1.313], [5.991, 7.744, 7.878], [6.971, 6.42, 1.107], [5.25, 3.572, 6.056], [5.943, 0.116, 7.849], [4.735, 4.696, 0.891], [3.322, 3.19, 4.301], [1.731, 9.517, 6.038], [2.925, 2.449, 6.877], [3.954, 5.7, 7.799], [3.817, 7.315, 5.25], [4.496, 1.067, 5.33], [3.784, 1.597, 1.718], [2.076, 5.774, 9.677], [6.035, 5.955, 5.83], [9.141, 6.994, 3.057], [6.23, 3.8, 3.673], [6.688, 3.065, 1.229]], "Si": [[0.024, 7.781, 4.131], [6.828, 2.519, 2.764], [6.752, 8.951, 6.977], [5.83, 3.77, 9.973], [0.129, 8.771, 0.288], [4.897, 0.352, 1.855], [4.03, 2.588, 5.628], [5.375, 7.328, 4.886], [6.358, 1.091, 9.204], [5.942, 0.5, 4.755], [6.452, 4.36, 5.236], [0.664, 0.407, 5.152], [2.915, 6.629, 8.598]], "Ta": [[9.727, 7.771, 7.656], [8.265, 5.746, 9.615], [2.462, 2.425, 2.783], [9.633, 0.797, 2.653], [0.846, 3.246, 0.194]]}}, "structure_relaxed_by_dft": {"cubic_cell_side_angstrom": 10.007, "positions_angstrom": {"Al": [[7.515, 7.109, 2.537], [3.561, 2.17, 8.662], [1.088, 2.836, 6.929], [2.988, 4.986, 0.835], [2.031, 9.439, 7.849], [5.698, 5.825, 7.614], [2.642, 7.974, 2.272], [4.634, 9.25, 9.199], [5.235, 6.201, 1.771], [2.128, 7.589, 5.621], [9.457, 5.259, 6.069], [9.251, 0.79, 7.968], [8.46, 2.355, 5.221]], "N": [[5.938, 0.966, 3.16], [1.84, 4.008, 1.894], [5.92, 6.982, 3.288], [0.102, 7.02, 5.645], [5.623, 0.076, 0.478], [9.594, 9.463, 4.196], [9.878, 1.546, 6.216], [1.965, 7.614, 7.523], [0.461, 9.576, 8.763], [5.312, 2.396, 9.038], [9.313, 7.424, 9.629], [8.45, 9.128, 7.172], [6.617, 4.828, 8.886], [8.083, 4.137, 5.539], [8.401, 2.129, 3.274], [6.106, 8.833, 5.423], [9.288, 4.389, 0.324], [1.21, 1.327, 3.804]], "O": [[0.506, 2.356, 8.531], [8.93, 5.924, 7.672], [1.42, 8.544, 1.17], [9.041, 9.572, 1.276], [3.315, 0.359, 8.603], [7.912, 1.307, 8.992], [1.647, 7.758, 3.787], [0.881, 4.349, 6.251], [3.936, 9.14, 2.444], [7.095, 1.329, 5.588], [3.483, 6.455, 1.867], [3.95, 7.719, 9.36], [2.667, 3.352, 9.574], [0.722, 1.678, 1.299], [6.386, 7.427, 7.763], [6.971, 6.418, 1.041], [5.305, 3.558, 6.08], [5.912, 9.894, 8.009], [4.799, 4.667, 0.841], [3.332, 3.18, 4.378], [1.731, 9.571, 6.02], [2.937, 2.51, 6.943], [3.987, 5.7, 7.736], [3.811, 7.33, 5.194], [4.507, 1.064, 5.458], [3.742, 1.652, 1.815], [2.109, 5.85, 9.613], [5.996, 5.907, 5.686], [9.109, 7.049, 3.033], [6.195, 3.781, 3.645], [6.68, 2.952, 1.214]], "Si": [[10.003, 7.799, 4.135], [6.786, 2.48, 2.779], [6.795, 8.808, 7.032], [5.877, 3.714, 9.947], [0.109, 8.772, 0.271], [4.829, 0.38, 1.96], [4.056, 2.596, 5.708], [5.373, 7.336, 4.842], [6.358, 1.049, 9.237], [5.941, 0.489, 4.854], [6.464, 4.341, 5.183], [0.641, 0.446, 5.151], [2.975, 6.665, 8.539]], "Ta": [[9.727, 7.776, 7.658], [8.267, 5.716, 9.56], [2.431, 2.506, 2.861], [9.583, 0.777, 2.652], [0.787, 3.244, 0.262]]}}, "run_times": ["a learned potential's quench at 7 K/ps in LAMMPS, 4 melts to a run, 4 runs (398 to 403 atoms): 4,607 to 5,940 s each on 4 vCPUs (AMD EPYC).", "a learned potential's quench of 6 small cells in LAMMPS (83 atoms): 206 s on 4 vCPUs (AMD EPYC).", "r²SCAN relaxation, 6 runs (80 to 83 atoms): 42 to 89 s each on 16 vCPUs (Intel Xeon).", "r²SCAN single point, 6 runs (80 to 83 atoms): 9 to 13 s each on 16 vCPUs (Intel Xeon).", "HSE06 single point, 6 runs (80 to 83 atoms): 20 to 29 s each on 16 vCPUs (Intel Xeon)."]}